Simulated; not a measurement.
{"formula": "LaPt2AuSi", "space_group": "P4/nmm", "property": "Bader charges", "method": {"name": "r²SCAN, with Bader's analysis of the density", "program": "our DFT code", "known_error": "In our tests on over 100 crystals, our DFT code's and VASP's mean charges of an element differed by 0.01 e in the median, and by about 0.3 e at most, in perchlorates, where our DFT code's match a calculation with all the electrons."}, "notes": ["Sites are numbered by element in the order of the structure's list, and are given only where an element's atoms differ by 0.05 e or more.", "A Bader charge is not an oxidation state: in a salt it's usually smaller, and in an alloy it also counts how the atoms share the space.", "Our own script averages the atoms' charges, and gives any maximum of the density on a bond between two like atoms of a non-metal or metalloid to those atoms.", "Electrons between the atoms, as in an electride, count as an atom's unless the density has a maximum there.", "The values leave out spin–orbit coupling."], "structure": {"origin_choice": 2, "cell": {"a": 4.205, "c": 10.997}, "sites": [["La", "2c", 0.25, 0.25, 0.2525], ["Pt", "2a", 0.75, 0.25, 0], ["Pt", "2c", 0.25, 0.25, 0.6739], ["Au", "2b", 0.75, 0.25, 0.5], ["Si", "2c", 0.25, 0.25, 0.8856]], "relaxed_in": "r²SCAN", "starting_structure": "a guess, made by putting other elements into another crystal's structure, and relaxing or resizing it with learned potentials"}, "values": {"mean_charges_e": {"La": 1.72, "Pt": -1.29, "Au": -0.37, "Si": 1.23}, "charges_of_unlike_sites_e": {"Pt1": -1.33, "Pt2": -1.25}, "mean_basin_volumes_Å3": {"La": 20.1, "Pt": 22.9, "Au": 20.8, "Si": 10.5}}, "ground_state": {"method": "r²SCAN", "program": "our DFT code", "energy_above_hull_meV_per_atom": 0, "magnetic_order": "none"}, "run_times": {"this_property": ["Our DFT code, r²SCAN single point with Bader charges (10 atoms, 432 k-points): 38 s on 4 vCPUs (AMD EPYC)."]}}